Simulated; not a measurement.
{"formula": "Ag10In3", "space_group": "P6_3/m", "property": "plasma frequency and Fermi velocity", "method": {"name": "r²SCAN", "program": "The DFT code and BoltzTraP2 26.3.1", "known_error": "In our tests on 28 metals, its plasma frequencies missed the measured ones by 13% in the median and were mostly too high, most of all in the magnets Fe and FeSn, at 1.7 and 2.6 times the measured."}, "notes": ["BoltzTraP2 interpolated the bands from 2744 irreducible k-points. The sums over the Fermi surface are at 300 K, without spin–orbit coupling. The plasma frequency is Drude's, unscreened. All electrons are taken to have one mean free path λ, which isn't calculated. Correlations that make electrons heavier are left out."], "structure": {"cell": {"a": 10.668, "c": 4.811}, "sites": [["Ag", "2c", "1/3", "2/3", 0.25], ["Ag", "6h", 0.0238, 0.4356, 0.25], ["Ag", "6h", 0.1771, 0.05, 0.25], ["Ag", "6h", 0.4892, 0.2822, 0.25], ["In", "6h", 0.1035, 0.742, 0.25]], "relaxed_in": "r²SCAN", "starting_structure": "a guess, made by putting other elements into another crystal's structure, and relaxing or resizing it with learned potentials"}, "values": {"plasma_frequency_eV": 6.45, "rms_fermi_velocity_1e5_m_per_s": 10.2, "resistivity_times_mean_free_path_1e-16_ohm_m2": 12.7, "lowest_plasma_frequency_eV": 5.78, "highest_plasma_frequency_eV": 7.63, "resistivity_times_mean_free_path_along_best_axis_1e-16_ohm_m2": 9.3, "resistivity_times_mean_free_path_along_worst_axis_1e-16_ohm_m2": 15.6}, "ground_state": {"method": "r²SCAN", "program": "dft", "energy_above_hull_meV_per_atom": 0, "magnetic_order": "none"}, "notes_on_the_results": {"notes": ["The plasma frequency is 5.78 eV in the ab plane and 7.63 along c, with a root mean square of 6.45. On their own k-mesh, these sums have 0.28 states per eV and atom at the Fermi level.", "The resistivity times λ is 15.6 × 10⁻¹⁶ Ω m² in the ab plane and 9.30 along c, with a harmonic mean of 12.7."]}, "run_times": {"this_property": ["r²SCAN single point with band energies, 21 runs (26 atoms, 128 k-points): from 31 s (bands at 64 k-points) to 5.2 min (bands at 327 k-points) on 16 vCPUs (Intel Xeon), summing to 52 min.", "BoltzTraP2, band interpolation and Boltzmann transport, 6 runs (26 atoms): from 9 s (14 bands, 64 irreducible k-points) to 65 s (14 bands, 2,744 irreducible k-points) on 4 vCPUs (AMD EPYC), summing to 2.4 min.", "Together these used 14 vCPU-hours."]}}